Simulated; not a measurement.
{"material": "F-43m ZnS(100) on P4₂/nmc HfO₂(100)", "family": "junctions of semiconductors and insulators", "design": {"substrate": "HfO2 P4_2/nmc", "film": "ZnS", "fit": 1}, "method": "One abrupt interface between two stoichiometric slabs in vacuum, at 0 K, with the film strained to the substrate. Indices are on the axes of each space group's standard setting. Each crystal was relaxed beforehand in r²SCAN+rVV10 in VASP. The learned potential PET-MAD ranked its faces and endings, and with D3 chose the arrangement, and but for magnetic metals and some other magnets set the film's thinning and inner displacements and each slab's far face, which DFT holds as they are. r²SCAN+rVV10 in our DFT code (PAW, 480 eV, dipole correction) relaxed up to 6 Å on each side of the interface, and the same atoms of each slab alone, for up to three pairs of endings. The values are those of the pair with the highest work of separation less the cost of its two cuts, which is the potential's less what the bare slabs gain in DFT. Band edges are those of the unstrained bulk crystals in HSE06, plus any spin–orbit shift from r²SCAN in VASP, lined up by the atoms' potentials in each slab's middle, and followed to the interface along any field there.", "check_against_measurements": {"summary": "The valence offsets were compared with published measurements on 103 pairs, whatever face was measured, and the conduction offsets on 40, many of them derived from measured gaps. They were 0.91 and 0.93 eV off (root mean square). Half of the valence offsets were within 0.38 eV, but 19 missed by over 1 eV, and the worst by 3.9 eV. Sorted afterwards, those with a face that is said to be made neutral by a partly filled plane, or with a warning of a field, did no better than predicting no change, and those with a gap of over 6 eV were about 1.2 eV off. The work and the dipole are unchecked. About a fifth of the library was added after this comparison: most of its magnets, ordered alloys and semimetals, every crystal of over 24 atoms, and those with Pr, Nd or a noble gas.", "properties": {"valence offset": {"bar": "missed, with a mean error in a change of 0.92 eV, against a bar of 0.35 and 1.76 for predicting no change", "least_change_taken_as_resolved": "0.95 eV"}, "conduction offset": {"bar": "missed, with a mean error in a change of 0.70 eV, against a bar of 0.35 and 1.42 for predicting no change", "least_change_taken_as_resolved": "0.95 eV"}}}, "known_limit": "Our DFT code often warns that a k-mesh, which is shifted off Γ, lacks the crystal's symmetry. For 107 bulk crystals with that warning, the HSE06 gaps were within 0.1 eV of VASP's. Its effect on the slabs is untested.", "warnings": ["Nothing tests how far the two crystals would react in time, or whether this interface could be grown. Other faces, endings or oxygen contents can give very different values."], "caution": "Some of these results are doubtful; see the notes after them.", "substrate": {"formula": "HfO2", "space_group": "P4_2/nmc", "lattice_lengths_A": [3.564, 3.564, 5.152], "face": "(100)", "cells_in_the_ending": 1, "outer_planes_before_relaxing": "HfO₂, HfO₂ at 1.8 Å", "on_the_relaxed_bare_face": "each element's outermost atom lies at a depth of 0.0 Å for O and 0.3 Å for Hf", "hse06_gap_eV": 6.3, "r2scan_rvv10_gap_without_spin_orbit_coupling_eV": 5.16, "spin_orbit_coupling_included": true, "bare_ionisation_energy_eV": 7.19, "bare_electron_affinity_eV": 0.88}, "film": {"formula": "ZnS", "space_group": "F-43m", "lattice_lengths_A": [5.37, 5.37, 5.37], "face": "(100)", "cells_in_the_ending": 2, "outer_planes_before_relaxing": "Zn, S₂ at 1.3 Å, Zn₂ at 2.7 Å", "on_the_relaxed_bare_face": "each element's outermost atom lies at a depth of 0.0 Å for Zn and 0.2 Å for S", "note": "The lattice lengths are the unstrained crystal's, and the bare levels the strained film's.", "hse06_gap_eV": 3.4, "r2scan_rvv10_gap_without_spin_orbit_coupling_eV": 2.7, "spin_orbit_coupling_included": true, "bare_ionisation_energy_eV": 6.23, "bare_electron_affinity_eV": 2.83}, "fit": "4 cells of ZnS(100) on 3 of HfO₂(100), with [010] along [001], in 55.1 Å² and 155 atoms; the film is strained by −0.4% and −4.1% in the plane and +2.8% along its normal", "values": {"valence_offset_eV": 2.05, "conduction_offset_eV": -0.85, "work_of_separation_J_per_m2": 1.24, "shortest_distance_across_A": 1.95, "interface_dipole_eV": 1.09, "alignment": "straddling (type I), with the lower conduction edge in ZnS and the higher valence edge in ZnS"}, "standard_errors": {}, "definitions": {"valence_offset_eV": "The film's valence edge less the substrate's.", "conduction_offset_eV": "The film's conduction edge less the substrate's.", "work_of_separation_J_per_m2": "The energy to part the interface into two relaxed slabs, with the film still strained.", "shortest_distance_across_A": "The shortest distance between an atom of the substrate and one of the film.", "interface_dipole_eV": "How far joining raises the film's levels against the substrate's, from where a common vacuum level puts them."}, "search": ["the learned potential PET-MAD, with D3's dispersion, relaxed 32 placings of 2 pairs of endings, and has a work of separation of 1.26 J/m² for this one", "HfO₂ ends, before relaxing and in one cell of its face, in HfO₂, HfO₂ at 1.8 Å", "ZnS(100) is made neutral by a partly filled outer plane, and ends, before relaxing and in 2 cells of its face, in Zn, S₂ at 1.3 Å, Zn₂ at 2.7 Å"], "other_endings": ["in the same DFT with ZnS ending in S, Zn₂ at 1.3 Å, S₂ at 2.7 Å, which ranks 1.18 J/m² behind: valence offset −1.62 eV, conduction offset −4.52 eV, dipole −0.70 eV and work of separation 0.33 J/m², with a bare ionisation energy of 8.10 eV for ZnS and S–Hf nearest across (its joined cell's furthest atom, of S, moved 0.83 Å)"], "bonding": "shortest distance across 1.95 Å (Zn–O, the film's atom first); contacts within 1.17 times their covalent radii and 0.7 Å of both atoms' shortest: Zn–O 5.4 per nm² at 1.95–2.08 Å, S–Hf 7.3 per nm² at 2.78–3.17 Å", "structure": {"cell_A": [[0.0, 5.152, 0.0], [-10.693, 0.0, 0.0], [0.0, 0.0, 50.4]], "symbols": "Hf O O Hf O O Hf O O Hf O O Hf O O Hf O O Hf O O Hf O O Hf O O Hf O O Hf O O Hf O O Hf O O Hf O O Hf O O Hf O O Hf O O Hf O O Hf O O Hf O O Hf O O Hf O O Hf O O Hf O O Hf O O Hf O O Hf O O Hf O O Hf O O Hf O O Hf O O Hf O O Hf O O Zn S S Zn Zn S S Zn Zn S S Zn Zn S S Zn Zn S S Zn Zn S S Zn Zn S S Zn Zn S S Zn Zn S S Zn Zn S S Zn Zn S S Zn Zn S S Zn Zn S S Zn Zn S S Zn", "substrate_atoms": 99, "positions_from_the_learned_potential_A": [[-7.13, 2.05, 6.87], [-5.35, 0.91, 6.53], [-5.35, 3.34, 6.59], [-5.35, 4.68, 8.13], [-7.13, 0.69, 8.38], [-7.13, 3.31, 8.43], [-7.13, 2.52, 10.36], [-5.35, 1.57, 10.35], [-5.35, 4.14, 10.19], [-5.35, 0.0, 12.03], [-7.13, 1.04, 12.03], [-7.13, 3.61, 12.03], [-7.13, 2.58, 13.81], [-5.35, 1.54, 13.81], [-5.35, 4.11, 13.81], [-5.35, 0.0, 15.6], [-7.13, 1.04, 15.6], [-7.13, 3.61, 15.6], [-7.13, 2.58, 17.38], [-5.35, 1.54, 17.38], [-5.35, 4.11, 17.38], [-5.35, 0.0, 19.16], [-7.13, 1.04, 19.16], [-7.13, 3.61, 19.16], [-7.18, 2.55, 20.91], [-5.33, 1.57, 20.99], [-5.25, 4.15, 20.99], [-5.43, 5.11, 22.81], [-7.19, 1.02, 22.63], [-7.07, 3.62, 22.73], [-7.31, 2.54, 24.39], [-5.57, 1.39, 24.49], [-5.25, 3.93, 24.6], [-3.56, 2.05, 6.87], [-1.78, 0.91, 6.53], [-1.78, 3.34, 6.59], [-1.78, 4.68, 8.13], [-3.56, 0.69, 8.38], [-3.57, 3.31, 8.43], [-3.56, 2.52, 10.36], [-1.78, 1.57, 10.35], [-1.78, 4.14, 10.19], [-1.78, 0.0, 12.03], [-3.56, 1.04, 12.03], [-3.56, 3.61, 12.03], [-3.56, 2.58, 13.81], [-1.78, 1.54, 13.81], [-1.78, 4.11, 13.81], [-1.78, 0.0, 15.6], [-3.56, 1.04, 15.6], [-3.56, 3.61, 15.6], [-3.56, 2.58, 17.38], [-1.78, 1.54, 17.38], [-1.78, 4.11, 17.38], [-1.78, 0.0, 19.16], [-3.56, 1.04, 19.16], [-3.56, 3.61, 19.16], [-3.57, 2.61, 20.93], [-1.82, 1.52, 20.99], [-1.85, 4.12, 20.95], [-1.79, 5.05, 22.83], [-3.62, 0.93, 22.94], [-3.4, 3.49, 22.86], [-3.76, 2.38, 24.52], [-1.87, 1.56, 24.69], [-1.25, 4.14, 24.55], [-0.0, 2.05, 6.87], [-8.91, 0.91, 6.53], [-8.91, 3.34, 6.59], [-8.91, 4.68, 8.13], [-10.69, 0.69, 8.38], [-0.0, 3.31, 8.43], [-10.69, 2.52, 10.36], [-8.91, 1.57, 10.35], [-8.91, 4.14, 10.19], [-8.91, 0.0, 12.03], [0.0, 1.04, 12.03], [0.0, 3.61, 12.03], [0.0, 2.58, 13.81], [-8.91, 1.54, 13.81], [-8.91, 4.11, 13.81], [-8.91, 0.0, 15.6], [0.0, 1.04, 15.6], [0.0, 3.61, 15.6], [0.0, 2.58, 17.38], [-8.91, 1.54, 17.38], [-8.91, 4.11, 17.38], [-8.91, 0.0, 19.16], [0.0, 1.04, 19.16], [0.0, 3.61, 19.16], [-0.05, 2.54, 20.87], [-8.96, 1.56, 20.9], [-8.81, 4.14, 20.94], [-8.97, 5.07, 22.82], [-0.05, 1.05, 22.8], [-10.68, 3.6, 22.57], [-10.65, 2.51, 24.34], [-8.87, 1.33, 24.46], [-9.0, 3.83, 24.42], [-8.95, 0.02, 43.87], [-7.45, 3.71, 43.65], [-5.1, 1.49, 43.65], [-8.94, 2.6, 42.21], [-6.27, 0.02, 42.23], [-7.62, 1.29, 40.83], [-4.93, 3.9, 40.83], [-8.94, 0.02, 39.44], [-6.27, 2.6, 39.46], [-7.61, 3.89, 38.08], [-4.94, 1.31, 38.08], [-3.6, 2.6, 36.7], [-6.27, 0.02, 36.7], [-7.61, 1.31, 35.32], [-4.94, 3.89, 35.32], [-8.95, 0.02, 33.94], [-6.27, 2.6, 33.94], [-7.61, 3.89, 32.56], [-4.94, 1.31, 32.56], [-3.6, 2.6, 31.21], [-6.33, 0.06, 31.19], [-7.64, 1.26, 29.71], [-4.98, 3.88, 29.91], [-3.57, 0.01, 28.64], [-6.21, 2.57, 28.47], [-7.48, 3.73, 26.92], [-4.64, 1.43, 27.19], [-5.74, 4.97, 26.17], [-3.6, 0.02, 43.87], [-2.1, 3.71, 43.65], [-10.45, 1.49, 43.65], [-3.6, 2.6, 42.21], [-0.92, 0.02, 42.23], [-2.27, 1.29, 40.83], [-10.27, 3.9, 40.83], [-3.6, 0.02, 39.44], [-0.92, 2.6, 39.46], [-2.26, 3.89, 38.08], [-10.28, 1.31, 38.08], [-8.95, 2.6, 36.7], [-0.93, 0.02, 36.7], [-2.26, 1.31, 35.32], [-10.28, 3.89, 35.32], [-3.6, 0.02, 33.94], [-0.93, 2.6, 33.94], [-2.26, 3.89, 32.56], [-10.28, 1.31, 32.56], [-8.95, 2.6, 31.12], [-0.87, 5.13, 31.19], [-2.21, 1.32, 29.91], [-10.25, 3.93, 29.7], [-8.95, 0.02, 28.17], [-1.02, 2.64, 28.43], [-2.57, 3.78, 27.14], [-10.37, 1.47, 26.97], [-1.31, 0.16, 26.12]], "relaxed_positions_A": [[-7.13, 2.05, 6.87], [-5.35, 0.91, 6.53], [-5.35, 3.34, 6.59], [-5.35, 4.68, 8.13], [-7.13, 0.69, 8.38], [-7.13, 3.31, 8.43], [-7.13, 2.52, 10.36], [-5.35, 1.57, 10.35], [-5.35, 4.14, 10.19], [-5.35, 0.0, 12.03], [-7.13, 1.04, 12.03], [-7.13, 3.61, 12.03], [-7.13, 2.58, 13.81], [-5.35, 1.54, 13.81], [-5.35, 4.11, 13.81], [-5.35, 0.0, 15.6], [-7.13, 1.04, 15.6], [-7.13, 3.61, 15.6], [-7.13, 2.58, 17.38], [-5.35, 1.54, 17.38], [-5.35, 4.11, 17.38], [-5.35, 0.0, 19.16], [-7.13, 1.04, 19.16], [-7.13, 3.61, 19.16], [-7.17, 2.54, 20.92], [-5.33, 1.57, 20.97], [-5.26, 4.15, 20.98], [-5.42, 5.11, 22.82], [-7.18, 1.01, 22.6], [-7.06, 3.62, 22.74], [-7.31, 2.55, 24.41], [-5.57, 1.4, 24.46], [-5.25, 3.94, 24.62], [-3.56, 2.05, 6.87], [-1.78, 0.91, 6.53], [-1.78, 3.34, 6.59], [-1.78, 4.68, 8.13], [-3.56, 0.69, 8.38], [-3.57, 3.31, 8.43], [-3.56, 2.52, 10.36], [-1.78, 1.57, 10.35], [-1.78, 4.14, 10.19], [-1.78, 0.0, 12.03], [-3.56, 1.04, 12.03], [-3.56, 3.61, 12.03], [-3.56, 2.58, 13.81], [-1.78, 1.54, 13.81], [-1.78, 4.11, 13.81], [-1.78, 0.0, 15.6], [-3.56, 1.04, 15.6], [-3.56, 3.61, 15.6], [-3.56, 2.58, 17.38], [-1.78, 1.54, 17.38], [-1.78, 4.11, 17.38], [-1.78, 0.0, 19.16], [-3.56, 1.04, 19.16], [-3.56, 3.61, 19.16], [-3.57, 2.61, 20.94], [-1.82, 1.53, 20.97], [-1.85, 4.13, 20.95], [-1.79, 5.05, 22.84], [-3.61, 0.95, 22.91], [-3.42, 3.51, 22.86], [-3.76, 2.39, 24.53], [-1.87, 1.55, 24.67], [-1.25, 4.14, 24.55], [-0.0, 2.05, 6.87], [-8.91, 0.91, 6.53], [-8.91, 3.34, 6.59], [-8.91, 4.68, 8.13], [-10.69, 0.69, 8.38], [-0.0, 3.31, 8.43], [-10.69, 2.52, 10.36], [-8.91, 1.57, 10.35], [-8.91, 4.14, 10.19], [-8.91, 0.0, 12.03], [0.0, 1.04, 12.03], [0.0, 3.61, 12.03], [0.0, 2.58, 13.81], [-8.91, 1.54, 13.81], [-8.91, 4.11, 13.81], [-8.91, 0.0, 15.6], [0.0, 1.04, 15.6], [0.0, 3.61, 15.6], [0.0, 2.58, 17.38], [-8.91, 1.54, 17.38], [-8.91, 4.11, 17.38], [-8.91, 0.0, 19.16], [0.0, 1.04, 19.16], [0.0, 3.61, 19.16], [-0.04, 2.54, 20.87], [-8.96, 1.56, 20.88], [-8.82, 4.14, 20.94], [-8.97, 5.07, 22.82], [-0.05, 1.05, 22.78], [-10.69, 3.6, 22.58], [-10.65, 2.5, 24.34], [-8.86, 1.34, 24.43], [-9.0, 3.84, 24.42], [-8.96, 0.03, 43.88], [-7.45, 3.72, 43.65], [-5.11, 1.5, 43.65], [-8.95, 2.6, 42.21], [-6.28, 0.03, 42.24], [-7.62, 1.3, 40.84], [-4.93, 3.91, 40.84], [-8.95, 0.03, 39.44], [-6.28, 2.6, 39.46], [-7.62, 3.89, 38.08], [-4.94, 1.31, 38.08], [-3.61, 2.6, 36.7], [-6.28, 0.02, 36.7], [-7.62, 1.31, 35.32], [-4.94, 3.89, 35.32], [-8.95, 0.02, 33.94], [-6.28, 2.6, 33.94], [-7.62, 3.89, 32.57], [-4.94, 1.31, 32.57], [-3.61, 2.6, 31.22], [-6.33, 0.07, 31.2], [-7.65, 1.27, 29.72], [-4.99, 3.89, 29.9], [-3.58, 0.02, 28.64], [-6.22, 2.58, 28.47], [-7.51, 3.73, 26.92], [-4.65, 1.45, 27.17], [-5.75, 4.97, 26.19], [-3.61, 0.03, 43.88], [-2.11, 3.72, 43.65], [-10.45, 1.5, 43.65], [-3.6, 2.6, 42.21], [-0.93, 0.03, 42.24], [-2.28, 1.3, 40.84], [-10.28, 3.91, 40.84], [-3.61, 0.03, 39.44], [-0.93, 2.6, 39.46], [-2.27, 3.89, 38.08], [-10.29, 1.31, 38.08], [-8.95, 2.6, 36.7], [-0.93, 0.02, 36.7], [-2.27, 1.31, 35.32], [-10.29, 3.89, 35.32], [-3.61, 0.02, 33.94], [-0.93, 2.6, 33.94], [-2.27, 3.89, 32.57], [-10.29, 1.31, 32.57], [-8.96, 2.6, 31.13], [-0.88, 5.14, 31.19], [-2.22, 1.33, 29.9], [-10.27, 3.92, 29.71], [-8.97, 0.03, 28.2], [-1.03, 2.64, 28.41], [-2.59, 3.78, 27.12], [-10.37, 1.46, 26.96], [-1.33, 0.17, 26.12]], "largest_force_eV_per_A": 0.07}, "notes_on_the_results": {"warnings": ["ZnS's bare levels, and so the dipole, are those of its partly filled plane, and may be far from a real surface's. So may the line-up, where the crystals hardly bond."]}, "run_times": ["structure search with the learned potential PET-MAD and D3 (155 atoms): 463 s on 16 vCPUs (AMD EPYC).", "r²SCAN+rVV10 potentials and edges of a bulk crystal in our DFT code, 2 runs (2 to 6 atoms): 4 s each on 16 vCPUs (AMD EPYC).", "HSE06 band edges of a bulk crystal in our DFT code, 2 runs (2 to 6 atoms): 7 to 9 s each on 16 vCPUs (AMD EPYC, Intel Xeon).", "r²SCAN+rVV10 relaxation of a slab in our DFT code, 5 runs (56 to 155 atoms): 51 to 561 s each on 16 vCPUs (AMD EPYC, Intel Xeon).", "r²SCAN+rVV10 single point of a slab in our DFT code, 5 runs (56 to 155 atoms): 16 to 183 s each on 16 vCPUs (AMD EPYC)."]}